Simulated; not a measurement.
{"formula": "LiSbPo2", "space_group": "C2/c", "property": "Bader charges", "method": {"name": "r²SCAN+rVV10, with Bader's analysis of the density", "program": "our DFT code", "known_error": "In our tests on over 100 crystals, our DFT code's and VASP's mean charges of an element differed by 0.01 e in the median, and by about 0.3 e at most, in perchlorates, where our DFT code's match a calculation with all the electrons."}, "notes": ["A Bader charge is not an oxidation state: in a salt it's usually smaller, and in an alloy it also counts how the atoms share the space.", "Our own script averages the atoms' charges, and gives any maximum of the density on a bond between two like atoms of a non-metal or metalloid to those atoms.", "Electrons between the atoms, as in an electride, count as an atom's unless the density has a maximum there.", "The values leave out spin–orbit coupling.", "The remaining notes are on the crystal's structure and ground state.", "Nearly all the compounds of Po from which the hull is built are copies of like elements' compounds, so a missing competing phase is likelier than usual."], "structure": {"cell": {"a": 8.724, "b": 8.914, "c": 7.653, "beta": 124.14}, "sites": [["Li", "4e", 0, 0.1166, 0.25], ["Sb", "4e", 0, 0.6498, 0.25], ["Po", "8f", 0.2566, 0.1315, 0.7505]], "relaxed_in": "r²SCAN+rVV10", "starting_structure": "a guess, made by putting other elements into another crystal's structure, with its cell estimated from like compounds, by learned potentials and a fit to DFT's volumes"}, "values": {"mean_charges_e": {"Li": 0.89, "Sb": 0.34, "Po": -0.62}, "mean_basin_volumes_Å3": {"Li": 4.5, "Sb": 28.1, "Po": 45.3}}, "ground_state": {"method": "r²SCAN+rVV10", "program": "our DFT code", "energy_above_hull_meV_per_atom": 45, "magnetic_order": "none"}, "notes_on_the_results": {"notes": ["The remaining notes are on the crystal's structure and ground state.", "Spin–orbit coupling takes the ground state's density of states at the Fermi level from 0.12 to 0.17 per eV per atom."]}, "run_times": {"this_property": ["Our DFT code, r²SCAN+rVV10 single point with Bader charges (8 atoms, 384 k-points): 13 s on 16 vCPUs (AMD EPYC)."]}}